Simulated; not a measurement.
{"formula": "Mg4NiGa3", "space_group": "Pmm2", "property": "orbital make-up of the electronic states", "method": {"name": "r²SCAN, with Löwdin's projections of the states", "program": "our DFT code", "known_error": "In our tests on 61 crystals, our DFT code and VASP agreed within 0.05 eV on a centre and 1 point on a share nine times in ten, but another choice of orbitals often changes a share by 10 to 60% of itself, and typically moves a centre by 0.1 eV, or by 0.3 for an early metal's d and 0.7 for a metal's p."}, "notes": ["Our DFT code projects the states on free atoms' orbitals, made orthogonal by Löwdin's method, and our own script averages over energy, so counts and shares are approximate.", "A shell's centre is the mean energy of the middle 80% of its filled states, over all its element's atoms, and its marks are the means around their 10% and 90% points. Its count includes its share of the bonds, so a formally empty shell has one too.", "Energies are from the Fermi level, and states are counted down to −12 eV, or −17 for Ga 4s and Ga 4p. A shell may have gaps between its marks, so its centre is a mean and needn't be a level. Weight in a distant band can pull a mark far out, and the centre too.", "Densities of states are of both spins, and are converged to about 5%, except beside narrow peaks and in dips. Those at the Fermi level are averaged over about 0.1 eV, so beside a steep edge they take in its tail.", "The rest of the states lies in shells that aren't named, such as most elements' outer s, or in no orbital, as between the atoms. Most metals' empty p shells aren't projected on, so their neighbours' counts and shares take in part of that weight."], "structure": {"cell": {"a": 3.319, "b": 4.17, "c": 10.245}, "sites": [["Mg", "1a", 0, 0, 0], ["Mg", "1b", 0, 0.5, 0.346], ["Mg", "1c", 0.5, 0, 0.5344], ["Mg", "1d", 0.5, 0.5, 0.832], ["Ni", "1a", 0, 0, 0.7378], ["Ga", "1b", 0, 0.5, 0.6196], ["Ga", "1c", 0.5, 0, 0.254], ["Ga", "1d", 0.5, 0.5, 0.106]], "relaxed_in": "r²SCAN", "starting_structure": "a guess, made by putting other elements into a known structure and scaling its cell"}, "values": {"filled_shells": {"Ni 3d": {"electrons_per_atom": 9.1, "centre_eV": -1.63, "lower_mark_eV": -2.6, "upper_mark_eV": -0.8}, "Ga 4s": {"electrons_per_atom": 1.4, "centre_eV": -6.48, "lower_mark_eV": -9.3, "upper_mark_eV": -2.0}, "Ga 4p": {"electrons_per_atom": 3.0, "centre_eV": -3.08, "lower_mark_eV": -6.9, "upper_mark_eV": -0.6}}, "states_at_the_fermi_level_per_eV_per_atom": 0.31, "mean_states_per_eV_per_atom_in_ranges_from_the_fermi_level": {"−1.5 to 0 eV": 0.62, "−0.3 to 0 eV": 0.34, "0 to 0.3 eV": 0.3, "0 to 1.5 eV": 0.3}, "shares_at_the_fermi_level_percent": {"Ga 4p": 51, "Ni 3d": 19, "Ga 4s": 6, "the rest": 24}, "states_at_the_fermi_level_per_eV_per_atom_of_its_element": {"Ni 3d": 0.48, "Ga 4s": 0.051, "Ga 4p": 0.43}}, "ground_state": {"method": "r²SCAN", "program": "our DFT code", "energy_above_hull_meV_per_atom": 78, "magnetic_order": "none"}, "notes_on_the_results": {"notes": ["Within 1.5 eV of the Fermi level the density of states, per eV and atom and averaged over about 0.1 eV, is highest (1.39) at −1.40 eV. It stays above half of that from −2.23 to −1.18 eV, which reaches beyond those 1.5 eV. Within 1.5 eV of the Fermi level it is lowest (0.27) at +0.35 eV."]}, "run_times": {"this_property": ["Our DFT code, r²SCAN single point with density of states (8 atoms, 396 k-points, 2,240-point k-mesh for the density of states): 33 s on 16 vCPUs (AMD EPYC)."]}}